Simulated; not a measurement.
{"reaction": "SnCl2 + Ga(CH3)3 → Sn(CH3)Cl + Ga(CH3)2Cl", "what": "Exchange of ligands in the gas: Cl on Sn changes places with CH3 on the Ga of Ga(CH3)3.", "about": "One reaction of two uncharged molecules in the gas. The first is a precursor for atomic layer or chemical vapour deposition, a fragment of one or the product of its earlier exchanges, and the other a co-reactant, etchant, by-product or radical that it may meet. Such reactions run where doses overlap, and are only analogues of those on a surface. The reaction was listed by rule, so the same pair may react faster in another way, and its molecules may never have been made. Each is taken as a monomer, though some, such as BH3 and many of Al's, dimerise. Formulas show which atoms are joined, and no multiple bonds.", "method": {"program": "PySCF 2.15.1, in Gaussian basis sets with density fitting. Elements beyond Kr have scalar-relativistic core potentials, and lighter ones no relativity.", "search": "The learned potential OrbMol-v2 searched each molecule's shapes, conformers and spins. It sought the path from random guesses with the bonds half made, and by drawing the free molecules together, and followed each saddle down on both sides. Isomers of one complex are taken to interconvert freely.", "structures": "The lowest few forms of each molecule and the lowest path's saddles were relaxed in ωB97X-D3(BJ), in def2-TZVP with def2-SVP on C and H. So were that path's intermediates, and the reactants' complex and the deepest one where the potential binds them by over 34 kJ/mol, in one whole spin. That functional also gave the harmonic vibrations (by finite differences), the dipoles, the Mayer bond orders and the Hirshfeld charges, whose free atoms are spherical, spin-restricted Hartree–Fock ones.", "energies": "Single points on those structures in def2-TZVPD, with no counterpoise correction. ωB97M-V is the main method, and each molecule has the spin that is lowest in it. Open shells are unrestricted, and so is a singlet saddle, pair's complex or molecule with a partly filled d shell, where ωB97X-D3(BJ) finds that lower. Those states were tested for stability only in that functional, from which the others start. The d⁰ molecules of Cr, Ru and Os were tested too, unless a doubt says otherwise, but are taken as open shells only where all four functionals prefer that by 8 kJ/mol or more, since exact exchange favours it. Other singlet molecules are restricted and untested. r²SCAN has no exact exchange, and usually puts barriers too low. Spin–orbit coupling is left out, but for the levels of free O, OH and halogen atoms, which are from separate first-order PBE0 runs in our DFT code.", "CCSD(T)": "On restricted Hartree–Fock orbitals with a frozen core, in def2-TZVPP, plus MP2's change on going to def2-QZVPP. It isn't extrapolated to a complete basis. Transition metals' outer s and p shells, and the d shells of Ga to Br and In to I, are correlated in these valence bases with no counterpoise correction, which overbinds their saddles and complexes (by up to 26 kJ/mol, or 39%, in a few tests in MP2).", "thermal_terms": "Ideal gases at 1 bar, of rigid rotors with unscaled harmonic vibrations, each in one conformer. The entropy of modes under about 100 cm⁻¹ is damped by Grimme's formula. All the methods share these terms.", "rates": "Transition-state theory from the free reactants over each saddle, with Eckart's tunnelling. That is in series with their meeting, as hard spheres 5 Å across, and with the products' parting, by detailed balance with such a meeting (or for a single product, with its falling apart at kT/h). They're forward rates, in the limit of high pressure, with any complex in a steady state. An error of 10 kJ/mol changes one eightfold at 300 °C. The shared entropies' error can be tenfold too, and isn't in the spread."}, "known_errors": ["Against measurements on small molecules, ωB97M-V missed three of our five marks. Its reaction enthalpies are off by 7 kJ/mol on average (8%) in 27 cases with no transition metal, which passed, and by 20 (24%) in 14 with one, which missed. Its 16 rates of abstraction are off threefold on average, which passed. Its 12 other rates are off twentyfold, and their changes between like cases by 106%, which missed. The worst are its only two of transition metals: Ti(NMe2)4 with NH3 is ten million times too slow, for no known reason, and Fe(CO)4 with H2, which changes spin, 20,000 times too fast. Its 20 activation energies are off by 7 kJ/mol (42%), which missed. In that order CCSD(T), which lacks that Ti case, is off by 6%, 16%, elevenfold, eightfold and 21%. Four more cases have no calculated rate. Nearly all the rates are of silanes and germanes, and none is of Mo, W, Ru, Rh or Ir, nor of an exchange between centres, a silylation, an addition to an oxo or a transfer of O.", "In 47 random cases with a rate, most of them small, a separate search from other random starts gave one over ten times higher in 1 (2%), by 300,000 times, and over ten times lower in 2.", "DFT refines only the potential's lowest saddle for a stage, unless that fails. "], "molecules": {"SnCl2": {"spin": "singlet", "reacting_bonds": ["Sn–Cl 2.35 Å, order 1.01"], "charges_e": ["Sn +0.49"], "dipole_D": 3.31, "symmetry_number": 2}, "Ga(CH3)3": {"spin": "singlet", "reacting_bonds": ["Ga–C 1.97 Å, order 1.03"], "charges_e": ["Ga +0.52"], "dipole_D": 0.0, "symmetry_number": 6}, "Sn(CH3)Cl": {"spin": "singlet", "reacting_bonds": ["Sn–C 2.16 Å, order 1.05"], "charges_e": ["Sn +0.42"], "dipole_D": 2.99, "symmetry_number": 1}, "Ga(CH3)2Cl": {"spin": "singlet", "reacting_bonds": ["Ga–Cl 2.17 Å, order 1.04"], "charges_e": ["Ga +0.53"], "dipole_D": 2.94, "symmetry_number": 2}}, "reaction_enthalpy_at_298_K_kJ_mol": {"ωB97M-V": 5.3, "PW6B95-D3(BJ)": 8.3, "PBE0-D3(BJ)": 6.4, "r²SCAN-D4": 8.2, "CCSD(T)": 5.2, "range": "3.1 kJ/mol, of values near zero", "signs": "agree"}, "of_which_zero_point_kJ_mol": 1.1, "reaction_entropy_at_298_K_J_mol_K": 7.6, "ωB97M-V_reaction_free_energy_at_1_bar_kJ_mol": {"100 °C": 2.3, "200 °C": 1.2, "300 °C": 0.2, "400 °C": -0.9}, "paths": [{"whole_spin": "singlet", "tries": 64, "path": "The lowest found. A lower one may exist.", "stages": [{"no_barrier": "On the potential the free reactants can fall together into an intermediate with both the old and the new bonds with no barrier. ωB97X-D3(BJ) single points at 18 places on that approach, from +2 to -81 kJ/mol over those molecules in their lowest spins, show none over 4 kJ/mol, though one between two of them wouldn't show, and that functional and basis tend to bind more than ωB97M-V does."}, {"no_barrier": "On the potential the free products can fall together into an intermediate with both the old and the new bonds with no barrier. ωB97X-D3(BJ) single points at 24 places on that approach, from +2 to -78 kJ/mol over those molecules in their lowest spins, show none over 4 kJ/mol, though one between two of them wouldn't show, and that functional and basis tend to bind more than ωB97M-V does."}], "lowest_complexes_found": [{"what": "the products' complex", "enthalpy_over_the_free_reactants_at_298_K_kJ_mol": {"ωB97M-V": -107.9, "PW6B95-D3(BJ)": -102.8, "PBE0-D3(BJ)": -107.6, "r²SCAN-D4": -108.3, "range": "5.5 kJ/mol, 5% of their mean size", "signs": "agree"}, "entropy_at_298_K_J_mol_K": -170.9, "parting": ["Sn–Cl 2.59 Å, order 0.53", "Ga–C 4.12 Å, order 0.00"], "forming": ["Sn–C 2.16 Å, order 1.06", "Ga–Cl 2.37 Å, order 0.52"], "other_bonds_between_the_two": ["Cl–Ga 2.37 Å, order 0.52"], "charge_on_the_first_reactants_atoms_e": 0.01}, {"what": "an intermediate with both the old and the new bonds", "enthalpy_over_the_free_reactants_at_298_K_kJ_mol": {"ωB97M-V": -50.8, "PW6B95-D3(BJ)": -50.9, "PBE0-D3(BJ)": -54.3, "r²SCAN-D4": -58.1, "range": "7.3 kJ/mol, 14% of their mean size", "signs": "agree"}, "entropy_at_298_K_J_mol_K": -170.3, "parting": ["Sn–Cl 2.51 Å, order 0.64", "Ga–C 2.11 Å, order 0.63"], "forming": ["Sn–C 2.60 Å, order 0.46", "Ga–Cl 2.44 Å, order 0.42"], "charge_on_the_first_reactants_atoms_e": 0.0}, {"what": "the reactants' complex", "enthalpy_over_the_free_reactants_at_298_K_kJ_mol": {"ωB97M-V": -12.8, "PW6B95-D3(BJ)": -14.8, "PBE0-D3(BJ)": -20.2, "r²SCAN-D4": -22.5, "range": "9.7 kJ/mol, 55% of their mean size", "signs": "agree"}, "entropy_at_298_K_J_mol_K": -155.0, "parting": ["Sn–Cl 2.35 Å, order 0.98", "Ga–C 2.02 Å, order 0.86"], "forming": ["Sn–C 2.85 Å, order 0.23", "Ga–Cl 4.30 Å, order 0.00"], "other_bonds_between_the_two": ["Sn–Ga 2.86 Å, order 0.25"], "charge_on_the_first_reactants_atoms_e": -0.05}]}], "rates": {"no_saddle": "The methods enter only by the reaction's free energy, so their agreement says nothing of the rate's error.", "°C": [100, 200, 300, 400], "log10_rate_constant_cm3_per_molecule_and_s": {"ωB97M-V": [-10.1, -9.9, -9.8, -9.7], "PW6B95-D3(BJ)": [-10.4, -10.1, -10.0, -9.8], "PBE0-D3(BJ)": [-10.2, -10.0, -9.9, -9.8], "r²SCAN-D4": [-10.4, -10.1, -10.0, -9.8], "CCSD(T)": [-10.1, -9.9, -9.8, -9.7], "range": [0.3, 0.2, 0.2, 0.1]}, "ωB97M-V_log10_chance_per_collision": [-0.5, -0.4, -0.3, -0.3], "ωB97M-V_limited_at_300_°C_by": "the products' parting, so this is only a ceiling, and the need to line up can make the real rate far lower"}, "run_times": ["search over shapes, conformers and spins, with the learned potential OrbMol-v2, 4 runs (3 to 13 atoms): 10 to 24 s each on 4 vCPUs (AMD EPYC, Intel Xeon).", "ωB97X-D3(BJ) relaxations and vibrations, and single points in four functionals, in PySCF, 4 runs (3 to 13 atoms): 57 to 341 s each on 4 vCPUs (AMD EPYC, Intel Xeon).", "search for a reaction's path, with the learned potential OrbMol-v2 (16 atoms): 330 s on 16 vCPUs (AMD EPYC).", "ωB97X-D3(BJ) single points along a path, in PySCF, 2 runs (16 atoms): 205 to 340 s each on 8 vCPUs (AMD EPYC).", "ωB97X-D3(BJ) relaxation of a complex, its vibrations, and single points in four functionals, in PySCF, 3 runs (16 atoms): 1,410 to 1,658 s each on 8 vCPUs (AMD EPYC).", "CCSD(T) in a triple-zeta basis, and MP2 in that and a quadruple-zeta one, in PySCF, 2 runs (3 to 6 atoms): 56 to 110 s each on 4 vCPUs (AMD EPYC).", "CCSD(T) in a triple-zeta basis, and MP2 in that and a quadruple-zeta one, in PySCF, 2 runs (10 to 13 atoms): 296 to 567 s each on 8 vCPUs (AMD EPYC, Intel Xeon)."]}